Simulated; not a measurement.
{"property": "local vibrational modes of a defect", "host": "4H-SiC", "formula": "SiC", "defect": "P on a site of Si paired with a vacancy of Si", "symbol": "P_Si–v_Si", "charge": "-1", "space_group_of_the_host": "P6_3mc", "series": ["Local modes of P on a site of Si paired with another defect, in 4H-SiC", "Local modes of P_Si–v_Si in 4H-SiC, by charge", "Local modes of P_Si–v_Si(-1) across hosts"], "method": "Every value is calculated by DFT, and not measured, in the plane-wave PAW program VASP 6.6.1, and is in the meta-GGA r²SCAN unless it's under another method's name. The cell has 96 sites, on the lattice of r²SCAN in our DFT code, with one mean-value k-point, a cutoff of 500 eV and the PAW files C_GW_new, P_GW and Si. Its charge has a uniform background, and its forces no correction for that. Each run began with a rough one in PBEsol, from neutral atoms, whose mismatch in charge can set off a BRMIX warning there. The form and spin that it starts from were the lowest at this charge in HSE06, in a search of many sites, shapes and spins in our DFT code, on an earlier build, in which this charge is stable for some Fermi levels. That leaves out states whose carrier spreads into the host's bands. Such a search misses a lower form in about 4% of cases. r²SCAN relaxed that start, and moved the light atom (P#1) by ±0.02 Å along three axes. The other force constants began as the perfect supercell's in r²SCAN, with guessed springs for new bonds. Those that a local mode needs were then calculated, by further moves along it, until at least 95% of it lay along calculated moves. That analysis is by our own code. To compare methods, the screened hybrid HSE06 and the GGAs PBEsol and RPBE were each set to relax the defect in that cell, and to move it there along the highest of those modes, up to three (only the highest of a degenerate set), allowing for a small change in their shape. All keep that one lattice. Each method's own would change its values. There is no dispersion term, spin–orbit coupling, temperature or zero-point expansion of the lattice.", "lab_check": "For modes of heavier atoms, r²SCAN passed a check against 45 measured lines in semiconductors, with none in an oxide. It found no mode for one. Its harmonic values of the rest were 2.0% off on average and 9% at worst, and its changes between defects in one host were 8% off, with the right sign in 269 of the 270 that were over 3%. HSE06 was about 2% off, and PBEsol and RPBE 3 to 4% too low. Over both H and heavier atoms, 45 isotope shifts were 4.6% off. Most of the measured lines were read in abstracts, reviews and tables, and no mode in a gap of the host's bands was among them.", "known_error": "In 95 defects in oxides, nitrides and other crystals with wide gaps, a cell of about twice this size changed local modes by 0.5% on average and 2.6% at most, but for one that relaxed otherwise. A 2×2×2 k-mesh changed those of about 120 defects by 0.2% on average and 3% at most. Harder PAW files at 950 eV changed 115 defects' modes by 0.5% on average and 7% at most. Moving every atom changed three defects' by at most 0.2%. A mode near a band's edge can count as local in one cell and not in another, and one can be missed if it's weakly localised, above all in a gap, or if it lies mostly on a displaced neighbour. Under 1,000 cm⁻¹ HSE06's values, which come from its forces, are now and then rough. ", "definitions": "A local mode here lies outside the perfect crystal's phonon bands (over 1% above their top, or in a gap and 2.5% clear of them), and has at least 30% of its kinetic energy on the light atoms and their neighbours. The defect's other atoms may have modes of their own, which are given apart, and only where they were calculated and lie over 2% above the bands. The point group is that of the atoms within about 3 Å of the defect, to 0.05 Å. Modes that it makes degenerate are given as one, at their mean, since the cell's shape and its k-points can split them, and can lower the point group too. Wavenumbers are harmonic unless they're called anharmonic, and are for each element's commonest isotope. Whether a mode shows in infrared absorption or Raman scattering isn't calculated. A light atom's force constants and own wavenumbers are with every other atom held, along its three principal axes, and aren't lines of a spectrum. Its quartiles are those of the wavenumbers among which its kinetic energy along that axis is shared once all atoms move. Inside the host's bands these are rough, since they rest mostly on the perfect crystal's force constants, and are no sharp lines. A small v is a vacancy.", "structure_in_r²SCAN": {"shape": "One P lies on a 4-fold site of Si, with 4 C at 1.70 to 1.86 Å. A 4-fold site of Si is empty, 3.07 Å from the P.", "point_group": "Cs", "atoms_Å": {"P#1": "0.000 0.000 0.000", "C#2": "0.137 0.079 1.689", "C#3": "-0.038 1.709 -0.681", "C#4": "1.463 -0.891 -0.682", "C#5": "-1.510 -0.874 -0.659", "C#6": "-0.022 3.520 -3.182", "C#7": "-3.267 0.067 1.797", "C#8": "-1.592 4.408 -5.592", "C#9": "-1.574 -2.857 1.796"}, "largest_force_left_eV/Å": 0.005}, "electrons_in_r²SCAN": {"net_spin_μB": 2, "moments_in_the_atoms'_spheres_μB": {"C#7": 0.39, "C#8": 0.17, "C#9": 0.38}, "least_gap_within_one_spin_at_the_k_point_eV": 0.65, "energies_of_other_net_spins_above_it_unrelaxed_eV": {"0 μB, with every electron paired (opposed spins weren't tried, and may lie lower)": 0.74, "4 μB": 2.02}}, "top_of_the_host's_phonon_bands_in_r²SCAN": "956 cm⁻¹, from the force constants of a perfect cell of 160 sites. Those lack the long-range field of the longest longitudinal optical waves, which may lie higher, or in a gap. Without that field a gap among the optical bands can also close, and a mode in it then isn't listed.", "local_modes": [{"r²SCAN_wavenumber_cm⁻¹": 1026, "degeneracy": 1, "lies": "7% above the host's phonon bands", "motion": "It mainly stretches C#2–P#1.", "shares_of_its_kinetic_energy": {"C#2": 0.75, "P#1": 0.13}, "moves_for_a_longest_of_1": {"P#1": "-0.02 -0.01 -0.26", "C#2": "0.26 0.15 0.96", "C#8": "0.12 0.07 -0.02"}, "changes_of_bonds_with_those_moves": {"P#1–C#2": 1.24}, "isotopes_in_r²SCAN": [{"change": "¹³C in place of ¹²C at C#2", "wavenumber_cm⁻¹": 997, "shift_cm⁻¹": -29.0}], "by_method_cm⁻¹": {"r²SCAN": 1026, "HSE06": 1038, "PBEsol": 1011, "RPBE": 1009}, "methods'_range_as_%_of_their_mean": 2.8}, {"r²SCAN_wavenumber_cm⁻¹": 718, "degeneracy": 1, "lies": "in the gap between the host's phonon bands, from 627 to 740 cm⁻¹", "motion": "It's mostly a motion of other atoms, with under a tenth of its kinetic energy on P#1.", "shares_of_its_kinetic_energy": {"C#5": 0.46, "C#6": 0.1, "C#4": 0.09, "P#1": 0.05}, "moves_for_a_longest_of_1": {"P#1": "0.20 0.04 0.05", "C#3": "0.16 0.10 0.06", "C#4": "-0.44 -0.08 -0.02", "C#5": "-0.91 -0.26 -0.31", "C#6": "0.09 -0.02 -0.45"}, "changes_of_bonds_with_those_moves": {"P#1–C#4": -0.43, "P#1–C#5": 1.17}, "isotopes_in_r²SCAN": [{"change": "¹³C in place of ¹²C at C#5", "no_value": "It then mixes with other modes, or no longer counts as local."}], "by_method_cm⁻¹": {"r²SCAN": 718, "HSE06": 735, "PBEsol": 716, "RPBE": 720}, "methods'_range_as_%_of_their_mean": 2.6}], "light_atoms_in_r²SCAN": [{"atom": "P#1", "neighbours_Å": {"C#2": 1.697, "C#3": 1.84, "C#4": 1.843, "C#5": 1.865}, "principal_axes": [{"axis": "0.10 0.06 0.99", "force_constant_eV/Å²": 38.9, "own_wavenumber_cm⁻¹": 584, "quartiles_cm⁻¹": [330, 430, 640]}, {"axis": "-0.47 0.88 0.00", "force_constant_eV/Å²": 29.0, "own_wavenumber_cm⁻¹": 505, "quartiles_cm⁻¹": [370, 440, 580]}, {"axis": "0.87 0.47 -0.11", "force_constant_eV/Å²": 25.1, "own_wavenumber_cm⁻¹": 470, "quartiles_cm⁻¹": [330, 420, 530]}]}], "bonds_by_method_Å": {"P#1–C#2": {"r²SCAN": 1.697, "HSE06": 1.696, "PBEsol": 1.702, "RPBE": 1.706}}, "host_crystal": {"primitive_cell_Å": ["3.0779 0.0000 0.0000", "-1.5390 2.6655 0.0000", "0.0000 0.0000 10.0772"], "supercell_matrices": {"96 sites": [[4, 2, 0], [-2, 2, 0], [1, 2, 1]]}}, "run_times": ["r²SCAN relaxation, force constants and local modes, in VASP, in the small cell (95 atoms): 10,194 s on 16 vCPUs (AMD EPYC).", "HSE06 relaxation and displacements, in VASP, in the small cell (95 atoms): 2,049 s on 32 vCPUs (Intel Xeon).", "PBEsol relaxation and displacements, in VASP, in the small cell (95 atoms): 706 s on 16 vCPUs (Intel Xeon).", "RPBE relaxation and displacements, in VASP, in the small cell (95 atoms): 551 s on 16 vCPUs (AMD EPYC).", "r²SCAN single point at another spin, in VASP, in the small cell, 2 runs (95 atoms): 90 to 205 s each on 16 vCPUs (AMD EPYC, Intel Xeon)."]}